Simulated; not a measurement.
{"series": "Adsorption of the C2 hydrocarbons on bare C54-TiSi₂(001)", "what_changes": "the order of the C–C bond", "about": "These values are gathered from the members' own records, and the series may have further members that aren't given here. A pair of members is compared in the methods that have both. The methods disagree on it if two put it in opposite orders, each by more than any stated margin, and it's otherwise too close to tell if one is within that margin. Signs are counted likewise. A percentage is null where the mean size is within the margin. Agreement between methods doesn't show that they're right.", "quantities": [{"quantity": "adsorption energy, in eV", "methods_and_checks": ["Plane-wave PAW DFT, with one adsorbate in a periodic slab's cell. A learned potential proposed the poses, r²SCAN+rVV10 relaxed the best, and the other functionals took its lowest structure, which they relaxed again on metals and left as it was elsewhere, so another form may be lower in them. Each value is for the lowest structure found in which the adsorbate stays whole, counted from the clean slab and the free adsorbate, and is negative for binding. A member that reacted in every start, or in effect in its lowest structure, is missing. Reactions weren't searched for and no barrier was calculated, so a member with no remark on a lower product may be only metastable too. Members can also differ in their cell, as each one's coverage shows, and unlike surfaces in their slab's thickness and in how fully they're ended."], "members": [{"member": "C2H6", "note": "0.6 per nm²; C bonded to the surface's Ti at 2.74 Å; counted from a metastable form of the clean slab; its class is unchecked against measurements", "r²SCAN+rVV10": -0.43, "rev-vdW-DF2": -0.4, "RPBE": -0.02}, {"member": "C2H4", "note": "0.6 per nm²; C bonded to the surface's Si at 1.96 Å; counted from a metastable form of the clean slab; its class is unchecked against measurements", "r²SCAN+rVV10": -1.64, "rev-vdW-DF2": -1.48, "optB88-vdW": -1.46, "RPBE": -0.77}, {"member": "C2H2", "note": "0.6 per nm²; C bonded to the surface's Ti at 2.35 Å; counted from a metastable form of the clean slab; its class is unchecked against measurements", "r²SCAN+rVV10": -3.2, "rev-vdW-DF2": -3.03, "optB88-vdW": -2.98, "RPBE": -2.47}], "agreement": {"margin": 0.05, "all methods": {"on_each_member's_sign": {"agree": 2, "disagree": 0, "too_close_to_tell": 1}, "on_each_pair's_order": {"agree": 3, "disagree": 0}}, "rev-vdW-DF2 against r²SCAN+rVV10": {"on_each_member's_sign": {"agree": 3, "disagree": 0}, "on_each_pair's_order": {"agree": 3, "disagree": 0}, "mean_difference": 0.12, "mean_absolute_difference_as_percent_of_the_mean_size": 6.8, "mean_absolute_difference_in_changes_between_members_as_percent_of_their_mean_size": 5.1}, "RPBE against r²SCAN+rVV10": {"on_each_member's_sign": {"agree": 2, "disagree": 0, "too_close_to_tell": 1}, "on_each_pair's_order": {"agree": 3, "disagree": 0}, "mean_difference": 0.67, "mean_absolute_difference_as_percent_of_the_mean_size": 38.1, "mean_absolute_difference_in_changes_between_members_as_percent_of_their_mean_size": 16.6}, "optB88-vdW against r²SCAN+rVV10": {"on_each_member's_sign": {"agree": 2, "disagree": 0}, "on_each_pair's_order": {"agree": 1, "disagree": 0}, "mean_difference": 0.2, "mean_absolute_difference_as_percent_of_the_mean_size": 8.3, "mean_absolute_difference_in_changes_between_members_as_percent_of_their_mean_size": 2.6}}}]}